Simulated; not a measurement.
{"reaction": "H2O + Si(NH2)4 → NH3 + Si(OH)(NH2)3", "site": "Si(NH2)4 stands for an amino group. The surface is silicon nitride.", "what": "Exchange. It breaks H–O and Si–N, and makes H–N and Si–O.", "about": "In area-selective deposition, unwanted growth often starts at a few sites or flaws of the surface that should stay bare. This is one first reaction at such a site, of a precursor, a fragment of one, an inhibitor, a co-reactant or a by-product. The second reactant is a small molecule that stands for one site of a surface, and its other groups only cap the bonds that would go on into the solid. It's free in the gas, so it lacks the solid's stiffness, crowding and neighbouring sites, and a cap that bends round and binds can set a value or a trend. Each molecule is taken as a monomer, though some dimerise, as many of Al's do. The entropies and rates are those of two free molecules, so they don't give a chance of sticking to a surface. The reaction was listed by rule, so the same pair may react faster in another way, and its molecules may never have been made. A complex may be held by a cap, and needn't be the lowest. Formulas show which atoms were joined at the start, and no multiple bonds.", "method": {"program": "PySCF 2.15.1, in Gaussian basis sets with density fitting. Elements beyond Kr have scalar-relativistic core potentials, and lighter ones no relativity.", "search": "The learned potential OrbMol-v2 searched each molecule's shapes, conformers and spins. It sought the path from random guesses with the bonds half made, and by drawing the free molecules together, and followed each saddle down on both sides. Isomers of one complex are taken to interconvert freely.", "structures": "The lowest few forms of each molecule and the lowest path's saddles were relaxed in ωB97X-D3(BJ), in def2-TZVP with def2-SVP on C and H. So were that path's intermediates, and the reactants' complex and the deepest one where the potential binds them by over 34 kJ/mol, in one whole spin. That functional also gave the harmonic vibrations (by finite differences), the dipoles, the Mayer bond orders and the Hirshfeld charges, whose free atoms are spherical, spin-restricted Hartree–Fock ones.", "energies": "Single points on those structures in def2-TZVPD, with no counterpoise correction. ωB97M-V is the main method, and each molecule has the spin that is lowest in it. Open shells are unrestricted, and so is a singlet saddle, pair's complex or molecule with a partly filled d shell, where ωB97X-D3(BJ) finds that lower. Those states were tested for stability only in that functional, from which the others start. The d⁰ molecules of Cr, Ru and Os were tested too, unless a doubt says otherwise, but are taken as open shells only where all four functionals prefer that by 8 kJ/mol or more, since exact exchange favours it. Other singlet molecules are restricted and untested. r²SCAN has no exact exchange, and usually puts barriers too low. Spin–orbit coupling is left out, but for the levels of free O, OH and halogen atoms, which are from separate first-order PBE0 runs in our DFT code.", "CCSD(T)": "On restricted Hartree–Fock orbitals with a frozen core, in def2-TZVPP, plus MP2's change on going to def2-QZVPP. It isn't extrapolated to a complete basis. Transition metals' outer s and p shells, and the d shells of Ga to Br and In to I, are correlated in these valence bases with no counterpoise correction, which overbinds their saddles and complexes (by up to 26 kJ/mol, or 39%, in a few tests in MP2).", "thermal_terms": "Ideal gases at 1 bar, of rigid rotors with unscaled harmonic vibrations, each in one conformer. The entropy of modes under about 100 cm⁻¹ is damped by Grimme's formula. All the methods share these terms.", "rates": "Transition-state theory from the free reactants over each saddle, with Eckart's tunnelling. That is in series with their meeting, as hard spheres 5 Å across, and with the products' parting, by detailed balance with such a meeting (or for a single product, with its falling apart at kT/h). They're forward rates, in the limit of high pressure, with any complex in a steady state. An error of 10 kJ/mol changes one eightfold at 300 °C. The shared entropies' error can be tenfold too, and isn't in the spread."}, "known_errors": ["Against measurements on small molecules, ωB97M-V missed three of our five marks. Its reaction enthalpies are off by 7 kJ/mol on average (8%) in 27 cases with no transition metal, which passed, and by 20 (24%) in 14 with one, which missed. Its 16 rates of abstraction are off threefold on average, which passed. Its 12 other rates are off twentyfold, and their changes between like cases by 106%, which missed. The worst are its only two of transition metals: Ti(NMe2)4 with NH3 is ten million times too slow, for no known reason, and Fe(CO)4 with H2, which changes spin, 20,000 times too fast. Its 20 activation energies are off by 7 kJ/mol (42%), which missed. In that order CCSD(T), which lacks that Ti case, is off by 6%, 16%, elevenfold, eightfold and 21%. Four more cases have no calculated rate. Nearly all the rates are of silanes and germanes, and none is of Mo, W, Ru, Rh or Ir, nor of an exchange between centres, a silylation, an addition to an oxo or a transfer of O.", "In 47 random cases with a rate, most of them small, a separate search from other random starts gave one over ten times higher in 1 (2%), by 300,000 times, and over ten times lower in 2.", "DFT refines only the potential's lowest saddle for a stage, unless that fails. ", "No site's model was checked against a measurement on a surface. So a small difference between two sites may be chance."], "molecules": {"H2O": {"spin": "singlet", "reacting_bonds": ["H–O 0.96 Å, order 1.00"], "dipole_D": 2.05, "symmetry_number": 2}, "Si(NH2)4": {"spin": "singlet", "reacting_bonds": ["Si–N 1.72 Å, order 1.18"], "charges_e": ["Si +0.46"], "dipole_D": 0.01, "symmetry_number": 4}, "NH3": {"spin": "singlet", "reacting_bonds": ["H–N 1.01 Å, order 1.00"], "dipole_D": 1.7, "symmetry_number": 3}, "Si(OH)(NH2)3": {"spin": "singlet", "reacting_bonds": ["Si–O 1.65 Å, order 1.21"], "charges_e": ["Si +0.48"], "dipole_D": 1.44, "symmetry_number": 1}}, "reaction_enthalpy_at_298_K_kJ_mol": {"ωB97M-V": -44.4, "PW6B95-D3(BJ)": -45.6, "PBE0-D3(BJ)": -42.1, "r²SCAN-D4": -46.7, "CCSD(T)": -44.4, "range": "4.6 kJ/mol, 10% of their mean size", "signs": "agree"}, "of_which_zero_point_kJ_mol": 1.6, "reaction_entropy_at_298_K_J_mol_K": 21.1, "ωB97M-V_reaction_free_energy_at_1_bar_kJ_mol": {"100 °C": -52.2, "200 °C": -54.2, "300 °C": -56.1, "400 °C": -57.9}, "paths": [{"whole_spin": "singlet", "tries": 224, "path": "The lowest found. A lower one may exist.", "stages": [{"saddle_between": "the reactants' complex and the products' complex, by descents on the potential, whose saddle is like this one", "imaginary_mode_cm-1": "997i", "enthalpy_over_the_free_reactants_at_298_K_kJ_mol": {"ωB97M-V": 71.2, "PW6B95-D3(BJ)": 71.4, "PBE0-D3(BJ)": 64.7, "r²SCAN-D4": 59.8, "CCSD(T)": 78.0, "range": "18.2 kJ/mol, 26% of their mean size", "signs": "agree"}, "of_which_zero_point_kJ_mol": 4.0, "entropy_at_298_K_J_mol_K": -146.3, "parting": ["H–O 1.28 Å, order 0.42", "Si–N 1.87 Å, order 0.82"], "forming": ["H–N 1.21 Å, order 0.54", "Si–O 2.12 Å, order 0.55"], "charge_on_the_first_reactants_atoms_e": -0.08, "structure_Å": "O 0.00 0.00 0.00; H -0.16 0.26 -0.91; H -0.18 0.93 0.86; N 2.32 1.18 -0.58; H 1.86 0.95 -1.44; H 3.30 1.33 -0.72; Si 1.84 0.48 0.92; N 0.48 1.52 1.69; H 0.30 1.31 2.66; H 0.61 2.52 1.57; N 1.74 -1.12 1.50; H 1.07 -1.75 1.11; H 2.56 -1.57 1.88; N 3.27 0.97 1.83; H 3.35 0.70 2.80; H 3.64 1.91 1.71"}]}], "rates": {"°C": [100, 200, 300, 400], "log10_rate_constant_cm3_per_molecule_and_s": {"ωB97M-V": [-23.7, -21.6, -20.1, -19.0], "PW6B95-D3(BJ)": [-23.8, -21.6, -20.1, -19.1], "PBE0-D3(BJ)": [-22.8, -20.8, -19.5, -18.5], "r²SCAN-D4": [-22.1, -20.3, -19.1, -18.2], "CCSD(T)": [-24.7, -22.3, -20.7, -19.6], "range": [2.6, 2.0, 1.6, 1.4]}, "ωB97M-V_log10_chance_per_collision": [-14.5, -12.4, -10.9, -9.9], "ωB97M-V_limited_at_300_°C_by": "a saddle", "ωB97M-V_tunnelling_factor_at_the_highest_saddle": [2.0, 1.5, 1.3, 1.2]}, "run_times": ["search over shapes, conformers and spins, with the learned potential OrbMol-v2, 4 runs (3 to 13 atoms): 12 to 44 s each on 4 vCPUs (AMD EPYC, Intel Xeon).", "ωB97X-D3(BJ) relaxations and vibrations, and single points in four functionals, in PySCF, 2 runs (3 to 4 atoms): 16 to 18 s each on 4 vCPUs (AMD EPYC).", "ωB97X-D3(BJ) relaxations and vibrations, and single points in four functionals, in PySCF, 2 runs (12 to 13 atoms): 212 to 249 s each on 8 vCPUs (AMD EPYC).", "search for a reaction's path, with the learned potential OrbMol-v2, 2 runs (16 atoms): 457 to 546 s each on 16 vCPUs (AMD EPYC).", "ωB97X-D3(BJ) saddle search and vibrations, and single points in four functionals, in PySCF (16 atoms): 815 s on 8 vCPUs (AMD EPYC).", "CCSD(T) in a triple-zeta basis, and MP2 in that and a quadruple-zeta one, in PySCF (16 atoms): 1,604 s on 16 vCPUs (AMD EPYC).", "CCSD(T) in a triple-zeta basis, and MP2 in that and a quadruple-zeta one, in PySCF, 2 runs (3 to 4 atoms): 5 to 8 s each on 4 vCPUs (AMD EPYC).", "CCSD(T) in a triple-zeta basis, and MP2 in that and a quadruple-zeta one, in PySCF, 2 runs (12 to 13 atoms): 577 to 657 s each on 8 vCPUs (AMD EPYC)."]}